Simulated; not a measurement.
{"material": "Fd-3m Mg₂GeO₄(111) on Immm Li₂PdO₂(011)", "family": "junctions of semiconductors and insulators", "design": {"substrate": "Li2PdO2", "film": "Mg2GeO4", "fit": 1}, "method": "One abrupt interface between two stoichiometric slabs in vacuum, at 0 K, with the film strained to the substrate. Indices are on the axes of each space group's standard setting. Each crystal was relaxed beforehand in r²SCAN+rVV10 in VASP. The learned potential PET-MAD ranked its faces and endings, and with D3 chose the arrangement, and but for magnetic metals and some other magnets set the film's thinning and inner displacements and each slab's far face, which DFT holds as they are. r²SCAN+rVV10 in our DFT code (PAW, 480 eV, dipole correction) relaxed up to 6 Å on each side of the interface, and the same atoms of each slab alone, for up to three pairs of endings. The values are those of the pair with the highest work of separation less the cost of its two cuts, which is the potential's less what the bare slabs gain in DFT. That pair's bare film is then compared, by its shape, with a table, made once beforehand, of the substrates that this library's calculations relaxed for the same cut of its face. Here the most like of them lies clearly above the lowest in a cell that tiles this one, of those with no more paired anions. So the film is also started from that lowest slab, strained to fit, and relaxed and run in the same way as the search's. It ends 0.17 J/m² lower, so the work of separation, the film's bare levels and the dipole are that film's. The field that carries the film's band edges to the interface in the joined cell is still fitted with the search's own film. Band edges are those of the unstrained bulk crystals in HSE06, plus any spin–orbit shift, lined up by the atoms' potentials in each slab's middle, and followed to the interface along any field there. The spin–orbit shifts of Li₂PdO₂ and Mg₂GeO₄ are from r²SCAN in VASP.", "check_against_measurements": {"summary": "The valence offsets were compared with published measurements on 103 pairs, whatever face was measured, and the conduction offsets on 40, many of them derived from measured gaps. They were 0.91 and 0.93 eV off (root mean square). Half of the valence offsets were within 0.38 eV, but 19 missed by over 1 eV, and the worst by 3.9 eV. Sorted afterwards, those with a face that is said to be made neutral by a partly filled plane, or with a warning of a field, did no better than predicting no change, and those with a gap of over 6 eV were about 1.2 eV off. The work and the dipole are unchecked. About a fifth of the library was added after this comparison: most of its magnets, ordered alloys and semimetals, every crystal of over 24 atoms, and those with Pr, Nd or a noble gas.", "properties": {"valence offset": {"bar": "missed, with a mean error in a change of 0.92 eV, against a bar of 0.35 and 1.76 for predicting no change", "least_change_taken_as_resolved": "0.95 eV"}, "conduction offset": {"bar": "missed, with a mean error in a change of 0.70 eV, against a bar of 0.35 and 1.42 for predicting no change", "least_change_taken_as_resolved": "0.95 eV"}}}, "known_limit": "Our DFT code often warns that a k-mesh, which is shifted off Γ, lacks the crystal's symmetry. For 107 bulk crystals with that warning, the HSE06 gaps were within 0.1 eV of VASP's. Its effect on the slabs is untested.", "warnings": ["Nothing tests how far the two crystals would react in time, or whether this interface could be grown. Other faces, endings or oxygen contents can give very different values."], "caution": "Some of these results are doubtful; see the notes after them.", "substrate": {"formula": "Li2PdO2", "space_group": "Immm", "lattice_lengths_A": [2.988, 3.732, 9.159], "face": "(011)", "cells_in_the_ending": 1, "outer_planes_before_relaxing": "Li, O at 0.5 Å, Pd at 1.0 Å, O at 1.6 Å", "on_the_relaxed_bare_face": "each element's outermost atom lies at a depth of 0.0 Å for Li, 0.4 Å for O and 0.9 Å for Pd", "hse06_gap_eV": 3.21, "r2scan_rvv10_gap_without_spin_orbit_coupling_eV": 1.61, "spin_orbit_coupling_included": true, "bare_ionisation_energy_eV": 4.88, "bare_electron_affinity_eV": 1.68}, "film": {"formula": "Mg2GeO4", "space_group": "Fd-3m", "lattice_lengths_A": [8.221, 8.221, 8.221], "face": "(111)", "cells_in_the_ending": 2, "outer_planes_before_relaxing": "Mg₃, O₈ at 1.2 Å, Ge₂ at 1.8 Å, Mg₂ at 2.4 Å", "on_the_relaxed_bare_face": "each element's outermost atom lies at a depth of 0.0 Å for Mg, 0.4 Å for O and 1.2 Å for Ge", "note": "The lattice lengths are the unstrained crystal's, and the bare levels the strained film's.", "hse06_gap_eV": 5.25, "r2scan_rvv10_gap_without_spin_orbit_coupling_eV": 4.12, "spin_orbit_coupling_included": true, "bare_ionisation_energy_eV": 6.29, "bare_electron_affinity_eV": 1.04}, "fit": "2 cells of Mg₂GeO₄(111) on 4 of Li₂PdO₂(011), with [1-10] along [100], in 59.1 Å² and 252 atoms; the film is strained by +2.8% and −1.8% in the plane and −0.2% along its normal", "values": {"valence_offset_eV": -1.84, "conduction_offset_eV": 0.21, "work_of_separation_J_per_m2": 2.12, "shortest_distance_across_A": 1.82, "interface_dipole_eV": -0.43, "alignment": "straddling (type I), with the lower conduction edge in Li₂PdO₂ and the higher valence edge in Li₂PdO₂"}, "standard_errors": {}, "definitions": {"valence_offset_eV": "The film's valence edge less the substrate's.", "conduction_offset_eV": "The film's conduction edge less the substrate's.", "work_of_separation_J_per_m2": "The energy to part the interface into two relaxed slabs, with the film still strained.", "shortest_distance_across_A": "The shortest distance between an atom of the substrate and one of the film.", "interface_dipole_eV": "How far joining raises the film's levels against the substrate's, from where a common vacuum level puts them."}, "search": ["the learned potential PET-MAD, with D3's dispersion, relaxed 48 placings of 3 pairs of endings, and has a work of separation of 2.38 J/m² for this one, against its own bare slabs", "Li₂PdO₂ ends, before relaxing and in one cell of its face, in Li, O at 0.5 Å, Pd at 1.0 Å, O at 1.6 Å", "Mg₂GeO₄(111) is made neutral by a partly filled outer plane, and ends, before relaxing and in 2 cells of its face, in Mg₃, O₈ at 1.2 Å, Ge₂ at 1.8 Å, Mg₂ at 2.4 Å"], "other_endings": ["with Mg₂GeO₄ ending in O₃, Mg₆ at 1.2 Å, O₈ at 2.4 Å, Ge₂ at 3.0 Å, the search's own cells rank 0.77 J/m² behind in the same DFT, and that pair was taken no further", "with Mg₂GeO₄ ending in O₅, Ge₂ at 0.6 Å, Mg₂ at 1.2 Å, Ge₂ at 1.8 Å, the search's own cells rank 1.20 J/m² behind in the same DFT, and that pair was taken no further"], "bonding": "shortest distance across 1.82 Å (O–Li, the film's atom first); contacts within 1.17 times their covalent radii and 0.7 Å of both atoms' shortest: O–Li 16.9 per nm² at 1.82–2.23 Å, Mg–O 8.5 per nm² at 1.96–2.19 Å, Mg–Pd 1.7 per nm² at 2.54 Å, Mg–Li 1.7 per nm² at 2.56 Å, Ge–Li 1.7 per nm² at 2.69 Å", "structure": {"cell_A": [[-5.977, 0.0, 0.0], [0.0, -9.89, 0.0], [0.0, 0.0, 56.0]], "symbols": "Li O Pd O Li Li O Pd O Li Li O Pd O Li Li O Pd O Li Li O Pd O Li Li O Pd O Li Li O Pd O Li Li O Pd O Li Li O Pd O Li Li O Pd O Li Li O Pd O Li Li O Pd O Li Li O Pd O Li Li O Pd O Li Li O Pd O Li Li O Pd O Li Li O Pd O Li Li O Pd O Li Li O Pd O Li Li O Pd O Li Li O Pd O Li Li O Pd O Li Li O Pd O Li Li O Pd O Li Li O Pd O Li Li O Pd O Li Li O Pd O Li Li O Pd O Li Mg Mg Mg O O O O O O O O Ge Ge Mg Mg Ge Ge O O O O O O O O Mg Mg Mg Mg Mg Mg O O O O O O O O Ge Ge Mg Mg Ge Ge O O O O O O O O Mg Mg Mg Mg Mg Mg O O O O O O O O Ge Ge Mg Mg Ge Ge O O O O O O O O Mg Mg Mg Mg Mg Mg O O O O O O O O Ge Ge Mg Mg Ge Ge O O O O O O O O Mg Mg Mg", "substrate_atoms": 140, "positions_from_the_learned_potential_A": [[-2.98, -3.78, 7.01], [-1.49, -2.69, 7.44], [-2.98, -1.39, 7.93], [-1.49, -0.09, 8.43], [-1.49, -3.81, 9.0], [-1.49, -0.44, 10.33], [-1.49, -4.13, 10.86], [-2.99, -2.85, 11.37], [-1.49, -1.56, 11.88], [-2.99, -0.31, 12.39], [-1.49, -1.86, 13.78], [-2.99, -0.6, 14.29], [-2.99, -4.26, 14.81], [-1.49, -2.97, 15.33], [-2.99, -1.71, 15.85], [-1.49, -3.26, 17.23], [-2.99, -2.0, 17.74], [-1.49, -0.72, 18.27], [-1.49, -4.38, 18.79], [-2.99, -3.12, 19.3], [-1.49, -4.67, 20.69], [-2.99, -3.41, 21.2], [-1.49, -2.13, 21.72], [-2.99, -0.84, 22.25], [-2.99, -4.53, 22.76], [-2.99, -1.14, 24.14], [-2.99, -4.82, 24.66], [-1.49, -3.54, 25.17], [-2.98, -2.26, 25.68], [-1.49, -1.0, 26.19], [-2.97, -2.45, 27.56], [-1.46, -1.28, 28.13], [-4.57, -4.7, 28.55], [-3.04, -3.42, 29.2], [-0.4, -4.47, 30.86], [-1.49, -8.73, 7.01], [-5.97, -7.64, 7.44], [-1.49, -6.33, 7.93], [-5.97, -5.04, 8.43], [-5.97, -8.75, 9.0], [-5.97, -5.39, 10.33], [-5.98, -9.08, 10.86], [-1.49, -7.79, 11.37], [-5.98, -6.51, 11.88], [-1.49, -5.25, 12.39], [-5.98, -6.8, 13.78], [-1.49, -5.54, 14.29], [-1.49, -9.2, 14.81], [-5.98, -7.92, 15.33], [-1.49, -6.66, 15.85], [-5.98, -8.21, 17.23], [-1.49, -6.95, 17.74], [-5.98, -5.67, 18.27], [-5.98, -9.33, 18.79], [-1.49, -8.07, 19.3], [-5.98, -9.62, 20.69], [-1.49, -8.36, 21.2], [-5.98, -7.07, 21.72], [-1.49, -5.79, 22.25], [-1.49, -9.48, 22.76], [-1.49, -6.08, 24.14], [-1.49, -9.77, 24.66], [-0.01, -8.49, 25.23], [-1.5, -7.21, 25.76], [-0.01, -5.96, 26.16], [-1.52, -7.25, 27.81], [-0.05, -5.94, 28.02], [-2.91, -9.8, 28.5], [-1.37, -8.62, 29.03], [-4.76, -7.09, 30.64], [-5.97, -3.78, 7.01], [-4.48, -2.69, 7.44], [-5.97, -1.39, 7.93], [-4.48, -0.09, 8.43], [-4.48, -3.81, 9.0], [-4.48, -0.44, 10.33], [-4.48, -4.13, 10.86], [-5.98, -2.85, 11.37], [-4.48, -1.56, 11.88], [-0.0, -0.31, 12.39], [-4.48, -1.86, 13.78], [-0.0, -0.6, 14.29], [-5.98, -4.26, 14.81], [-4.48, -2.97, 15.33], [-0.0, -1.71, 15.85], [-4.48, -3.26, 17.23], [-0.0, -2.0, 17.74], [-4.48, -0.72, 18.27], [-4.48, -4.38, 18.79], [-0.0, -3.12, 19.3], [-4.48, -4.67, 20.69], [-0.0, -3.41, 21.2], [-4.48, -2.13, 21.72], [-5.98, -0.84, 22.25], [-0.0, -4.53, 22.76], [-5.98, -1.14, 24.14], [-0.0, -4.82, 24.66], [-4.48, -3.54, 25.18], [-0.0, -2.26, 25.69], [-4.46, -1.02, 26.14], [-5.98, -2.47, 27.58], [-4.4, -1.22, 27.98], [-1.57, -4.71, 28.51], [-0.11, -3.46, 29.21], [-4.46, -2.11, 29.62], [-4.47, -8.73, 7.01], [-2.98, -7.64, 7.44], [-4.48, -6.33, 7.93], [-2.99, -5.04, 8.43], [-2.98, -8.75, 9.0], [-2.98, -5.39, 10.33], [-2.99, -9.08, 10.86], [-4.48, -7.79, 11.37], [-2.99, -6.51, 11.88], [-4.48, -5.25, 12.39], [-2.99, -6.8, 13.78], [-4.48, -5.54, 14.29], [-4.48, -9.2, 14.81], [-2.99, -7.92, 15.33], [-4.48, -6.66, 15.85], [-2.99, -8.21, 17.23], [-4.48, -6.95, 17.74], [-2.99, -5.67, 18.27], [-2.99, -9.33, 18.79], [-4.48, -8.07, 19.3], [-2.99, -9.62, 20.69], [-4.48, -8.36, 21.2], [-2.99, -7.07, 21.72], [-4.48, -5.79, 22.25], [-4.48, -9.48, 22.76], [-4.48, -6.08, 24.14], [-4.48, -9.77, 24.66], [-2.99, -8.49, 25.22], [-4.49, -7.21, 25.74], [-3.0, -5.96, 26.15], [-4.48, -7.3, 27.75], [-3.08, -5.93, 27.99], [-5.89, -9.81, 28.38], [-4.44, -8.58, 29.11], [-3.62, -9.25, 30.84], [-3.16, -7.28, 48.96], [-4.68, -3.47, 48.99], [-0.41, -1.13, 48.89], [-4.83, -1.81, 48.17], [-1.69, -6.73, 48.04], [-0.34, -4.23, 48.41], [-4.95, -6.88, 48.43], [-3.27, -4.51, 48.44], [-3.71, -9.11, 48.46], [-2.0, -1.99, 48.41], [-0.65, -9.27, 48.36], [-5.21, -8.47, 47.73], [-1.88, -3.65, 47.78], [-5.08, -5.39, 47.2], [-2.36, -0.14, 47.37], [-4.94, -1.93, 46.39], [-1.95, -6.85, 46.37], [-3.5, -6.09, 45.9], [-4.93, -3.64, 45.95], [-0.44, -6.06, 45.82], [-0.47, -1.15, 45.96], [-2.03, -8.57, 45.89], [-3.45, -1.1, 45.92], [-5.04, -8.55, 45.95], [-1.94, -3.64, 45.98], [-3.48, -9.36, 44.72], [-4.96, -6.9, 44.71], [-0.52, -9.38, 44.77], [-0.46, -4.42, 44.72], [-1.96, -1.94, 44.79], [-3.46, -4.44, 44.77], [-4.97, -5.24, 43.55], [-1.98, -0.3, 43.55], [-0.48, -7.73, 43.53], [-4.97, -0.32, 43.57], [-3.46, -7.71, 43.54], [-3.46, -2.78, 43.53], [-1.99, -5.26, 43.57], [-0.48, -2.76, 43.54], [-4.96, -1.98, 42.95], [-1.97, -6.93, 42.95], [-4.96, -8.56, 42.36], [-1.98, -3.61, 42.36], [-4.97, -5.24, 41.77], [-1.98, -0.3, 41.77], [-3.47, -9.39, 41.19], [-4.95, -6.91, 41.16], [-0.49, -9.41, 41.18], [-0.49, -4.44, 41.19], [-1.97, -1.96, 41.16], [-3.48, -4.46, 41.18], [-4.96, -1.98, 41.17], [-1.97, -6.93, 41.17], [-3.47, -2.79, 39.99], [-4.96, -0.32, 39.99], [-0.48, -2.79, 39.99], [-0.48, -7.73, 39.99], [-1.98, -5.26, 39.99], [-3.47, -7.73, 39.99], [-4.97, -8.54, 38.82], [-1.98, -3.59, 38.82], [-0.48, -1.13, 38.79], [-4.97, -3.61, 38.83], [-3.46, -1.11, 38.8], [-3.46, -6.08, 38.79], [-1.99, -8.56, 38.83], [-0.48, -6.06, 38.8], [-4.96, -5.28, 38.22], [-1.97, -0.33, 38.22], [-4.96, -1.96, 37.62], [-1.98, -6.91, 37.62], [-4.97, -8.54, 37.03], [-1.98, -3.6, 37.03], [-3.47, -2.79, 36.45], [-4.95, -0.31, 36.42], [-0.49, -2.81, 36.45], [-0.49, -7.74, 36.45], [-1.97, -5.26, 36.42], [-3.48, -7.76, 36.45], [-4.96, -5.28, 36.43], [-1.97, -0.34, 36.43], [-3.46, -6.09, 35.25], [-4.95, -3.63, 35.22], [-0.47, -6.09, 35.27], [-0.49, -1.14, 35.25], [-1.98, -8.58, 35.22], [-3.46, -1.14, 35.26], [-4.98, -1.94, 34.03], [-1.97, -6.89, 34.08], [-0.45, -4.46, 34.07], [-4.96, -6.92, 34.14], [-3.44, -4.44, 34.04], [-3.48, -9.42, 34.06], [-1.98, -1.96, 34.07], [-0.51, -9.41, 34.06], [-4.98, -8.6, 33.57], [-1.93, -3.64, 33.52], [-5.02, -5.39, 32.83], [-2.08, -0.43, 32.75], [-4.97, -1.96, 32.26], [-1.96, -6.93, 32.3], [-3.42, -6.14, 31.66], [-4.9, -3.64, 31.73], [-0.5, -6.2, 31.62], [-0.44, -1.17, 31.47], [-2.05, -8.6, 31.76], [-3.56, -1.25, 31.44], [-4.98, -8.56, 31.84], [-1.81, -3.57, 31.77], [-0.48, -9.1, 30.75], [-1.55, -2.23, 30.11], [-3.29, -4.39, 30.89]], "relaxed_positions_A": [[-2.98, -3.78, 7.01], [-1.49, -2.69, 7.44], [-2.98, -1.39, 7.93], [-1.49, -0.09, 8.43], [-1.49, -3.81, 9.0], [-1.49, -0.44, 10.33], [-1.49, -4.13, 10.86], [-2.99, -2.85, 11.37], [-1.49, -1.56, 11.88], [-2.99, -0.31, 12.39], [-1.49, -1.86, 13.78], [-2.99, -0.6, 14.29], [-2.99, -4.26, 14.81], [-1.49, -2.97, 15.33], [-2.99, -1.71, 15.85], [-1.49, -3.26, 17.23], [-2.99, -2.0, 17.74], [-1.49, -0.72, 18.27], [-1.49, -4.38, 18.79], [-2.99, -3.12, 19.3], [-1.49, -4.67, 20.69], [-2.99, -3.41, 21.2], [-1.49, -2.13, 21.72], [-2.99, -0.84, 22.25], [-2.99, -4.53, 22.76], [-2.99, -1.14, 24.14], [-2.99, -4.82, 24.66], [-1.49, -3.54, 25.17], [-2.98, -2.26, 25.68], [-1.49, -1.0, 26.2], [-2.97, -2.46, 27.57], [-1.46, -1.29, 28.15], [-4.57, -4.72, 28.55], [-3.03, -3.44, 29.22], [-0.39, -4.47, 30.89], [-1.49, -8.73, 7.01], [-5.97, -7.64, 7.44], [-1.49, -6.33, 7.93], [-5.97, -5.04, 8.43], [-5.97, -8.75, 9.0], [-5.97, -5.39, 10.33], [-5.98, -9.08, 10.86], [-1.49, -7.79, 11.37], [-5.98, -6.51, 11.88], [-1.49, -5.25, 12.39], [-5.98, -6.8, 13.78], [-1.49, -5.54, 14.29], [-1.49, -9.2, 14.81], [-5.98, -7.92, 15.33], [-1.49, -6.66, 15.85], [-5.98, -8.21, 17.23], [-1.49, -6.95, 17.74], [-5.98, -5.67, 18.27], [-5.98, -9.33, 18.79], [-1.49, -8.07, 19.3], [-5.98, -9.62, 20.69], [-1.49, -8.36, 21.2], [-5.98, -7.07, 21.72], [-1.49, -5.79, 22.25], [-1.49, -9.48, 22.76], [-1.49, -6.08, 24.14], [-1.49, -9.77, 24.66], [-0.0, -8.49, 25.22], [-1.5, -7.21, 25.76], [-0.01, -5.97, 26.15], [-1.53, -7.27, 27.81], [-0.05, -5.95, 28.01], [-2.91, -9.81, 28.52], [-1.37, -8.63, 29.04], [-4.75, -7.09, 30.67], [-5.97, -3.78, 7.01], [-4.48, -2.69, 7.44], [-5.97, -1.39, 7.93], [-4.48, -0.09, 8.43], [-4.48, -3.81, 9.0], [-4.48, -0.44, 10.33], [-4.48, -4.13, 10.86], [-5.98, -2.85, 11.37], [-4.48, -1.56, 11.88], [0.0, -0.31, 12.39], [-4.48, -1.86, 13.78], [0.0, -0.6, 14.29], [-5.98, -4.26, 14.81], [-4.48, -2.97, 15.33], [0.0, -1.71, 15.85], [-4.48, -3.26, 17.23], [0.0, -2.0, 17.74], [-4.48, -0.72, 18.27], [-4.48, -4.38, 18.79], [0.0, -3.12, 19.3], [-4.48, -4.67, 20.69], [0.0, -3.41, 21.2], [-4.48, -2.13, 21.72], [-5.98, -0.84, 22.25], [0.0, -4.53, 22.76], [-5.98, -1.14, 24.14], [0.0, -4.82, 24.66], [-4.48, -3.54, 25.18], [-0.0, -2.25, 25.7], [-4.46, -1.02, 26.14], [-5.98, -2.47, 27.59], [-4.4, -1.23, 28.0], [-1.57, -4.73, 28.52], [-0.12, -3.47, 29.22], [-4.47, -2.13, 29.64], [-4.47, -8.73, 7.01], [-2.98, -7.64, 7.44], [-4.48, -6.33, 7.93], [-2.99, -5.04, 8.43], [-2.98, -8.75, 9.0], [-2.98, -5.39, 10.33], [-2.99, -9.08, 10.86], [-4.48, -7.79, 11.37], [-2.99, -6.51, 11.88], [-4.48, -5.25, 12.39], [-2.99, -6.8, 13.78], [-4.48, -5.54, 14.29], [-4.48, -9.2, 14.81], [-2.99, -7.92, 15.33], [-4.48, -6.66, 15.85], [-2.99, -8.21, 17.23], [-4.48, -6.95, 17.74], [-2.99, -5.67, 18.27], [-2.99, -9.33, 18.79], [-4.48, -8.07, 19.3], [-2.99, -9.62, 20.69], [-4.48, -8.36, 21.2], [-2.99, -7.07, 21.72], [-4.48, -5.79, 22.25], [-4.48, -9.48, 22.76], [-4.48, -6.08, 24.14], [-4.48, -9.77, 24.66], [-2.99, -8.49, 25.21], [-4.49, -7.21, 25.75], [-3.0, -5.97, 26.14], [-4.49, -7.31, 27.74], [-3.08, -5.94, 28.0], [-5.89, -9.83, 28.41], [-4.45, -8.59, 29.12], [-3.62, -9.26, 30.87], [-3.16, -7.28, 48.98], [-4.68, -3.47, 49.01], [-0.41, -1.12, 48.92], [-4.83, -1.81, 48.19], [-1.69, -6.73, 48.07], [-0.33, -4.22, 48.44], [-4.95, -6.88, 48.46], [-3.26, -4.51, 48.47], [-3.71, -9.11, 48.49], [-2.0, -1.99, 48.44], [-0.65, -9.27, 48.39], [-5.2, -8.47, 47.76], [-1.87, -3.65, 47.8], [-5.08, -5.39, 47.23], [-2.36, -0.14, 47.39], [-4.94, -1.93, 46.42], [-1.95, -6.85, 46.39], [-3.5, -6.09, 45.93], [-4.93, -3.63, 45.98], [-0.44, -6.06, 45.84], [-0.47, -1.14, 45.98], [-2.03, -8.57, 45.91], [-3.45, -1.1, 45.94], [-5.04, -8.55, 45.97], [-1.94, -3.64, 46.01], [-3.48, -9.36, 44.75], [-4.96, -6.9, 44.74], [-0.52, -9.38, 44.8], [-0.46, -4.41, 44.75], [-1.96, -1.94, 44.82], [-3.46, -4.44, 44.79], [-4.97, -5.24, 43.58], [-1.98, -0.29, 43.58], [-0.48, -7.73, 43.56], [-4.97, -0.32, 43.59], [-3.46, -7.7, 43.57], [-3.46, -2.78, 43.56], [-1.98, -5.26, 43.59], [-0.47, -2.76, 43.57], [-4.96, -1.98, 42.98], [-1.97, -6.92, 42.98], [-4.96, -8.56, 42.39], [-1.97, -3.61, 42.39], [-4.97, -5.24, 41.8], [-1.98, -0.3, 41.8], [-3.47, -9.39, 41.22], [-4.95, -6.91, 41.18], [-0.49, -9.41, 41.21], [-0.49, -4.44, 41.22], [-1.96, -1.96, 41.18], [-3.47, -4.46, 41.21], [-4.96, -1.98, 41.19], [-1.97, -6.93, 41.19], [-3.47, -2.79, 40.02], [-4.96, -0.31, 40.02], [-0.48, -2.79, 40.02], [-0.48, -7.73, 40.02], [-1.98, -5.26, 40.02], [-3.47, -7.73, 40.02], [-4.97, -8.54, 38.84], [-1.98, -3.59, 38.84], [-0.48, -1.13, 38.82], [-4.97, -3.61, 38.86], [-3.46, -1.11, 38.83], [-3.46, -6.08, 38.82], [-1.98, -8.56, 38.86], [-0.47, -6.06, 38.83], [-4.96, -5.28, 38.24], [-1.97, -0.33, 38.24], [-4.96, -1.96, 37.65], [-1.97, -6.91, 37.65], [-4.97, -8.54, 37.06], [-1.98, -3.59, 37.06], [-3.47, -2.79, 36.48], [-4.95, -0.31, 36.45], [-0.49, -2.81, 36.47], [-0.49, -7.74, 36.48], [-1.96, -5.26, 36.45], [-3.47, -7.76, 36.47], [-4.96, -5.28, 36.46], [-1.97, -0.33, 36.46], [-3.46, -6.09, 35.28], [-4.95, -3.63, 35.25], [-0.47, -6.09, 35.3], [-0.49, -1.14, 35.28], [-1.98, -8.58, 35.25], [-3.46, -1.14, 35.29], [-4.98, -1.94, 34.05], [-1.97, -6.9, 34.1], [-0.44, -4.46, 34.09], [-4.96, -6.91, 34.16], [-3.44, -4.44, 34.06], [-3.47, -9.42, 34.09], [-1.98, -1.95, 34.1], [-0.51, -9.41, 34.08], [-4.98, -8.6, 33.59], [-1.93, -3.64, 33.54], [-5.01, -5.39, 32.85], [-2.07, -0.43, 32.78], [-4.97, -1.95, 32.28], [-1.96, -6.93, 32.32], [-3.42, -6.14, 31.68], [-4.89, -3.64, 31.73], [-0.5, -6.2, 31.64], [-0.43, -1.17, 31.49], [-2.06, -8.6, 31.77], [-3.55, -1.25, 31.47], [-4.98, -8.56, 31.86], [-1.81, -3.57, 31.79], [-0.48, -9.1, 30.78], [-1.55, -2.22, 30.14], [-3.29, -4.39, 30.92]], "largest_force_eV_per_A": 0.047}, "notes_on_the_results": {"warnings": ["Mg₂GeO₄'s bare levels, and so the dipole, are those of its partly filled plane, and may be far from a real surface's. So may the line-up, where the crystals hardly bond.", "The joined cell has rearranged, moving an atom of Li in Li₂PdO₂ by 2.6 Å, and another search could end elsewhere.", "The crystals have begun to react or mix, and the values include that. These atoms have lost at least half of their shortest bonds to their own crystal, and are bonded to the other: 3 Li of Li₂PdO₂ (from O to O).", "Alone, the slab of Mg₂GeO₄ has rearranged, moving an atom of Mg by 1.9 Å. Its bare levels are that slab's, and the work is measured against it.", "The joined cell is the search's own, and wasn't started again from the lower bare film, so it may not be the lowest. A lower one would have a higher work, and could have another line-up and dipole.", "The comparison with measurements had each search's own bare slabs and joined cell, so it doesn't test a work that is found this way.", "The comparison with measurements had no search of the whole zone, and took every spin–orbit shift from r²SCAN, so it doesn't test how the edges of Li₂PdO₂ are found here."]}, "run_times": ["structure search with the learned potential PET-MAD and D3 (252 atoms): 1,425 s on 16 vCPUs (AMD EPYC).", "r²SCAN+rVV10 potentials and edges of a bulk crystal in our DFT code, 2 runs (5 to 14 atoms): 4 to 11 s each on 16 vCPUs (AMD EPYC, Intel Xeon).", "HSE06 band edges of a bulk crystal in our DFT code, 2 runs (5 to 14 atoms): 6 to 12 s each on 16 vCPUs (AMD EPYC).", "r²SCAN+rVV10 relaxation of a slab in our DFT code, 7 runs (112 to 252 atoms): 59 to 2,162 s each on 16 vCPUs (AMD EPYC, Intel Xeon).", "r²SCAN+rVV10 single point of a slab in our DFT code, 7 runs (112 to 252 atoms): 37 to 348 s each on 16 vCPUs (AMD EPYC).", "r²SCAN+rVV10 relaxation of the film that starts from the table's slab in our DFT code (112 atoms): 335 s on 16 vCPUs (Intel Xeon).", "r²SCAN+rVV10 single point of the film that starts from the table's slab in our DFT code (112 atoms): 55 s on 16 vCPUs (Intel Xeon).", "HSE06 band edges of Li₂PdO₂, at listed points and over the zone, in our DFT code (5 atoms): 8 s on 16 vCPUs (Intel Xeon).", "HSE06 band edges of Mg₂GeO₄, at listed points and over the zone, in our DFT code (14 atoms): 14 s on 16 vCPUs (AMD EPYC)."]}